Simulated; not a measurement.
{"formula": "Hf4InGe7", "space_group": "I-4m2", "property": "orbital make-up of the electronic states", "method": {"name": "r²SCAN, with Löwdin's projections of the states", "program": "our DFT code", "known_error": "In our tests on 61 crystals, our DFT code and VASP agreed within 0.05 eV on a centre and 1 point on a share nine times in ten, but another choice of orbitals often changes a share by 10 to 60% of itself, and typically moves a centre by 0.1 eV, or by 0.3 for an early metal's d and 0.7 for a metal's p."}, "notes": ["Our DFT code projects the states on free atoms' orbitals, made orthogonal by Löwdin's method, and our own script averages over energy, so counts and shares are approximate.", "A shell's centre is the mean energy of the middle 80% of its filled states, over all its element's atoms, and its marks are the means around their 10% and 90% points. Its count includes its share of the bonds, so a formally empty shell has one too.", "Energies are from the Fermi level, and states are counted down to −17 eV. A shell may have gaps between its marks, so its centre is a mean and needn't be a level. Weight in a distant band can pull a mark far out, and the centre too.", "Densities of states are of both spins, and are converged to about 5%, except beside narrow peaks and in dips. Those at the Fermi level are averaged over about 0.1 eV, so beside a steep edge they take in its tail.", "The rest of the states lies in shells that aren't named, such as most elements' outer s, or in no orbital, as between the atoms. Most metals' empty p shells aren't projected on, so their neighbours' counts and shares take in part of that weight.", "These states are calculated without spin–orbit coupling, which would split Hf 5d and In 5p."], "structure": {"cell": {"a": 3.814, "c": 30.062}, "sites": [["Hf", "4e", 0, 0, 0.1788], ["Hf", "4f", 0, 0.5, 0.077], ["In", "2a", 0, 0, 0], ["Ge", "2b", 0, 0, 0.5], ["Ge", "2c", 0, 0.5, 0.25], ["Ge", "2d", 0, 0.5, 0.75], ["Ge", "4e", 0, 0, 0.3443], ["Ge", "4f", 0, 0.5, 0.5947]], "relaxed_in": "r²SCAN", "starting_structure": "a guess, made by putting other elements into a structure that a learned potential had relaxed, and scaling its cell"}, "values": {"filled_shells": {"Hf 5d": {"electrons_per_atom": 3.3, "centre_eV": -2.93, "lower_mark_eV": -8.2, "upper_mark_eV": -0.7}, "In 5s": {"electrons_per_atom": 1.0, "centre_eV": -6.42, "lower_mark_eV": -11.0, "upper_mark_eV": -2.5}, "In 5p": {"electrons_per_atom": 2.0, "centre_eV": -4.52, "lower_mark_eV": -10.5, "upper_mark_eV": -1.0}, "Ge 4s": {"electrons_per_atom": 1.3, "centre_eV": -9.06, "lower_mark_eV": -11.9, "upper_mark_eV": -4.0}, "Ge 4p": {"electrons_per_atom": 2.7, "centre_eV": -3.81, "lower_mark_eV": -8.6, "upper_mark_eV": -1.4}}, "states_at_the_fermi_level_per_eV_per_atom": 0.24, "mean_states_per_eV_per_atom_in_ranges_from_the_fermi_level": {"−1.5 to 0 eV": 0.34, "−0.3 to 0 eV": 0.23, "0 to 0.3 eV": 0.22, "0 to 1.5 eV": 0.37}, "shares_at_the_fermi_level_percent": {"Hf 5d": 54, "Ge 4p": 31, "Ge 4s": 6, "In 5p": 4, "the rest": 4}, "states_at_the_fermi_level_per_eV_per_atom_of_its_element": {"Hf 5d": 0.38, "In 5s": 0.011, "In 5p": 0.12, "Ge 4s": 0.026, "Ge 4p": 0.13}}, "ground_state": {"method": "r²SCAN", "program": "our DFT code", "energy_above_hull_meV_per_atom": 30, "magnetic_order": "none"}, "notes_on_the_results": {"notes": ["Within 1.5 eV of the Fermi level the density of states, per eV and atom and averaged over about 0.1 eV, is highest (0.55) at the upper end of that range. Within 1.5 eV of the Fermi level it is lowest (0.12) at +0.30 eV."]}, "run_times": {"this_property": ["Our DFT code, r²SCAN single point with density of states (12 atoms, 9×9×9 k-mesh, 17×17×17 k-mesh for the density of states): 3.8 min on 16 vCPUs (Intel Xeon)."]}}